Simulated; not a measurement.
{"material": "P6₃/mmc WSe₂(0001) on C2/c Ta₂O₅(100)", "family": "junctions of semiconductors and insulators", "design": {"substrate": "Ta2O5", "film": "WSe2", "fit": 1}, "method": "One abrupt interface between two stoichiometric slabs in vacuum, at 0 K, with the film strained to the substrate. Indices are on the axes of each space group's standard setting. Each crystal was relaxed beforehand in r²SCAN+rVV10 in VASP. The learned potential PET-MAD ranked its faces and endings, and with D3 chose the arrangement, and but for magnetic metals and some other magnets set the film's thinning and inner displacements and each slab's far face, which DFT holds as they are. r²SCAN+rVV10 in our DFT code (PAW, 480 eV, dipole correction) relaxed up to 6 Å on each side of the interface, and the same atoms of each slab alone, for up to three pairs of endings. The values are those of the pair with the highest work of separation less the cost of its two cuts, which is the potential's less what the bare slabs gain in DFT. Band edges are those of the unstrained bulk crystals in HSE06, plus any spin–orbit shift from r²SCAN in VASP, lined up by the atoms' potentials in each slab's middle, and followed to the interface along any field there.", "check_against_measurements": {"summary": "The valence offsets were compared with published measurements on 103 pairs, whatever face was measured, and the conduction offsets on 40, many of them derived from measured gaps. They were 0.91 and 0.93 eV off (root mean square). Half of the valence offsets were within 0.38 eV, but 19 missed by over 1 eV, and the worst by 3.9 eV. Sorted afterwards, those with a face that is said to be made neutral by a partly filled plane, or with a warning of a field, did no better than predicting no change, and those with a gap of over 6 eV were about 1.2 eV off. The work and the dipole are unchecked. About a fifth of the library was added after this comparison: most of its magnets, ordered alloys and semimetals, every crystal of over 24 atoms, and those with Pr, Nd or a noble gas.", "properties": {"valence offset": {"bar": "missed, with a mean error in a change of 0.92 eV, against a bar of 0.35 and 1.76 for predicting no change", "least_change_taken_as_resolved": "0.95 eV"}, "conduction offset": {"bar": "missed, with a mean error in a change of 0.70 eV, against a bar of 0.35 and 1.42 for predicting no change", "least_change_taken_as_resolved": "0.95 eV"}}}, "known_limit": "Our DFT code often warns that a k-mesh, which is shifted off Γ, lacks the crystal's symmetry. For 107 bulk crystals with that warning, the HSE06 gaps were within 0.1 eV of VASP's. Its effect on the slabs is untested.", "warnings": ["This is the B form of Ta₂O₅, which is made under pressure, and not the form of usual films.", "Nothing tests how far the two crystals would react in time, or whether this interface could be grown. Other faces, endings or oxygen contents can give very different values."], "caution": "Some of these results are doubtful; see the notes after them.", "substrate": {"formula": "Ta2O5", "space_group": "C2/c", "lattice_lengths_A": [12.798, 4.838, 5.511], "face": "(100)", "cells_in_the_ending": 1, "outer_planes_before_relaxing": "O₂, Ta₂ at 0.8 Å, O₂ at 1.2 Å, O₂ at 2.5 Å", "on_the_relaxed_bare_face": "each element's outermost atom lies at a depth of 0.0 Å for O and 0.8 Å for Ta", "hse06_gap_eV": 4.69, "r2scan_rvv10_gap_without_spin_orbit_coupling_eV": 3.68, "spin_orbit_coupling_included": true, "bare_ionisation_energy_eV": 8.86, "bare_electron_affinity_eV": 4.18}, "film": {"formula": "WSe2", "space_group": "P6_3/mmc", "lattice_lengths_A": [3.299, 3.299, 13.083], "face": "(0001)", "cells_in_the_ending": 1, "outer_planes_before_relaxing": "Se, W at 1.7 Å", "on_the_relaxed_bare_face": "each element's outermost atom lies at a depth of 0.0 Å for Se and 1.7 Å for W", "note": "The lattice lengths are the unstrained crystal's, and the bare levels the strained film's.", "hse06_gap_eV": 1.42, "r2scan_rvv10_gap_without_spin_orbit_coupling_eV": 1.12, "spin_orbit_coupling_included": true, "bare_ionisation_energy_eV": 4.97, "bare_electron_affinity_eV": 3.55}, "fit": "6 cells of WSe₂(0001) on 2 of Ta₂O₅(100), with [1-100] along [001], in 53.3 Å² and 156 atoms; the film is strained by −2.2% and −3.6% in the plane and +1.8% along its normal", "values": {"valence_offset_eV": 3.75, "conduction_offset_eV": 0.48, "work_of_separation_J_per_m2": 0.4, "shortest_distance_across_A": 3.08, "interface_dipole_eV": -0.15, "alignment": "staggered (type II), with the lower conduction edge in Ta₂O₅ and the higher valence edge in WSe₂"}, "standard_errors": {}, "definitions": {"valence_offset_eV": "The film's valence edge less the substrate's.", "conduction_offset_eV": "The film's conduction edge less the substrate's.", "work_of_separation_J_per_m2": "The energy to part the interface into two relaxed slabs, with the film still strained.", "shortest_distance_across_A": "The shortest distance between an atom of the substrate and one of the film.", "interface_dipole_eV": "How far joining raises the film's levels against the substrate's, from where a common vacuum level puts them."}, "search": ["the learned potential PET-MAD, with D3's dispersion, relaxed 32 placings, and has a work of separation of 0.41 J/m² for this one", "Ta₂O₅ ends, before relaxing and in one cell of its face, in O₂, Ta₂ at 0.8 Å, O₂ at 1.2 Å, O₂ at 2.5 Å", "WSe₂ ends, before relaxing and in one cell of its face, in Se, W at 1.7 Å"], "other_endings": [], "bonding": "shortest distance across 3.08 Å (Se–O, the film's atom first); contacts within 1.17 times their covalent radii and 0.7 Å of both atoms' shortest: none", "structure": {"cell_A": [[0.0, 5.511, 0.0], [-9.676, 0.0, 0.0], [0.0, 0.0, 57.6]], "symbols": "O O Ta Ta O O O O O O Ta Ta O O O O Ta Ta O O O O O O Ta Ta O O O O Ta Ta O O O O O O Ta Ta O O O O Ta Ta O O O O O O Ta Ta O O O O Ta Ta O O O O O O Ta Ta O O O O Ta Ta O O O O O O Ta Ta O O Se W Se Se W Se Se W Se Se W Se Se W Se Se W Se Se W Se Se W Se Se W Se Se W Se Se W Se Se W Se Se W Se Se W Se Se W Se Se W Se Se W Se Se W Se Se W Se Se W Se Se W Se Se W Se Se W Se Se W Se", "substrate_atoms": 84, "positions_from_the_learned_potential_A": [[-4.7, 5.14, 6.95], [-0.15, 2.39, 6.95], [-3.76, 3.65, 7.76], [-1.08, 0.89, 7.76], [-2.57, 2.12, 7.76], [-2.28, 4.88, 7.76], [-0.5, 0.99, 9.55], [-4.35, 3.74, 9.55], [-2.14, 2.86, 10.89], [-2.7, 0.11, 10.89], [-1.19, 1.34, 11.28], [-3.64, 4.09, 11.28], [-0.35, 5.05, 12.1], [-4.49, 2.29, 12.1], [-2.07, 1.22, 13.2], [-2.77, 3.98, 13.2], [-1.23, 4.94, 14.02], [-3.61, 2.19, 14.02], [-0.27, 3.41, 14.4], [-4.56, 0.66, 14.4], [-2.88, 2.55, 15.75], [-1.96, 5.3, 15.75], [-4.56, 4.44, 17.1], [-0.27, 1.68, 17.1], [-3.61, 2.91, 17.48], [-1.23, 0.15, 17.48], [-2.77, 1.12, 18.3], [-2.07, 3.88, 18.3], [-4.49, 2.8, 19.41], [-0.35, 0.04, 19.41], [-3.64, 0.99, 20.2], [-1.2, 3.74, 20.2], [-2.7, 4.98, 20.62], [-2.14, 2.22, 20.62], [-0.49, 4.11, 21.95], [-4.35, 1.37, 21.94], [-2.26, 0.24, 23.7], [-2.57, 2.99, 23.73], [-1.08, 4.21, 23.72], [-3.75, 1.46, 23.72], [-0.15, 2.7, 24.55], [-4.65, 5.44, 24.53], [-9.54, 5.14, 6.95], [-4.99, 2.39, 6.95], [-8.6, 3.65, 7.76], [-5.92, 0.89, 7.76], [-7.41, 2.12, 7.76], [-7.12, 4.88, 7.76], [-5.33, 0.99, 9.55], [-9.18, 3.74, 9.55], [-6.98, 2.86, 10.89], [-7.54, 0.11, 10.89], [-6.03, 1.34, 11.28], [-8.48, 4.09, 11.28], [-5.19, 5.05, 12.1], [-9.33, 2.29, 12.1], [-6.91, 1.22, 13.2], [-7.6, 3.98, 13.2], [-6.07, 4.94, 14.02], [-8.44, 2.19, 14.02], [-5.11, 3.41, 14.4], [-9.4, 0.66, 14.4], [-7.72, 2.55, 15.75], [-6.8, 5.3, 15.75], [-9.4, 4.44, 17.1], [-5.11, 1.68, 17.1], [-8.44, 2.91, 17.48], [-6.07, 0.15, 17.48], [-7.6, 1.12, 18.3], [-6.91, 3.88, 18.3], [-9.33, 2.8, 19.41], [-5.19, 0.04, 19.41], [-8.48, 0.99, 20.2], [-6.04, 3.74, 20.2], [-7.54, 4.98, 20.61], [-6.97, 2.22, 20.62], [-5.34, 4.12, 21.95], [-9.18, 1.36, 21.96], [-7.1, 0.24, 23.75], [-7.42, 3.0, 23.71], [-5.92, 4.21, 23.73], [-8.59, 1.46, 23.73], [-5.01, 2.68, 24.53], [-9.53, 5.46, 24.55], [-4.14, 5.0, 50.65], [-2.53, 0.4, 48.95], [-4.14, 5.0, 47.25], [-2.53, 0.41, 43.92], [-4.14, 5.01, 42.22], [-2.53, 0.41, 40.52], [-4.14, 5.01, 37.26], [-2.53, 0.41, 35.56], [-4.14, 5.01, 33.86], [-2.53, 4.16, 30.64], [-4.14, 3.25, 28.94], [-2.53, 4.17, 27.23], [-7.36, 5.0, 50.65], [-5.75, 0.4, 48.95], [-7.37, 5.0, 47.25], [-5.75, 0.41, 43.92], [-7.37, 5.01, 42.22], [-5.76, 0.41, 40.52], [-7.37, 5.01, 37.26], [-5.75, 0.41, 35.56], [-7.37, 5.01, 33.86], [-5.76, 4.16, 30.63], [-7.37, 3.24, 28.95], [-5.77, 4.16, 27.25], [-5.75, 2.24, 50.65], [-4.14, 3.16, 48.95], [-5.75, 2.24, 47.25], [-4.14, 3.17, 43.92], [-5.76, 2.25, 42.22], [-4.14, 3.17, 40.52], [-5.75, 2.25, 37.26], [-4.14, 3.17, 35.56], [-5.75, 2.25, 33.86], [-4.15, 1.41, 30.63], [-5.76, 0.5, 28.93], [-4.13, 1.41, 27.25], [-0.91, 5.0, 50.65], [-8.98, 0.4, 48.95], [-0.92, 5.0, 47.25], [-8.98, 0.41, 43.92], [-0.92, 5.01, 42.22], [-8.98, 0.41, 40.52], [-0.92, 5.01, 37.26], [-8.98, 0.41, 35.56], [-0.92, 5.01, 33.86], [-8.98, 4.16, 30.63], [-0.92, 3.25, 28.94], [-8.98, 4.16, 27.26], [-8.98, 2.24, 50.65], [-7.37, 3.16, 48.95], [-8.98, 2.24, 47.25], [-7.37, 3.17, 43.92], [-8.98, 2.25, 42.22], [-7.37, 3.17, 40.52], [-8.98, 2.25, 37.26], [-7.37, 3.17, 35.56], [-8.98, 2.25, 33.86], [-7.37, 1.4, 30.64], [-8.98, 0.49, 28.94], [-7.37, 1.41, 27.23], [-2.53, 2.24, 50.65], [-0.92, 3.16, 48.95], [-2.53, 2.24, 47.25], [-0.92, 3.17, 43.92], [-2.53, 2.25, 42.22], [-0.92, 3.17, 40.52], [-2.53, 2.25, 37.26], [-0.92, 3.17, 35.56], [-2.53, 2.25, 33.86], [-0.92, 1.4, 30.64], [-2.53, 0.49, 28.95], [-0.93, 1.4, 27.25]], "relaxed_positions_A": [[-4.7, 5.14, 6.95], [-0.15, 2.39, 6.95], [-3.76, 3.65, 7.76], [-1.08, 0.89, 7.76], [-2.57, 2.12, 7.76], [-2.28, 4.88, 7.76], [-0.5, 0.99, 9.55], [-4.35, 3.74, 9.55], [-2.14, 2.86, 10.89], [-2.7, 0.11, 10.89], [-1.19, 1.34, 11.28], [-3.64, 4.09, 11.28], [-0.35, 5.05, 12.1], [-4.49, 2.29, 12.1], [-2.07, 1.22, 13.2], [-2.77, 3.98, 13.2], [-1.23, 4.94, 14.02], [-3.61, 2.19, 14.02], [-0.27, 3.41, 14.4], [-4.56, 0.66, 14.4], [-2.88, 2.55, 15.75], [-1.96, 5.3, 15.75], [-4.56, 4.44, 17.1], [-0.27, 1.68, 17.1], [-3.61, 2.91, 17.48], [-1.23, 0.15, 17.48], [-2.77, 1.12, 18.3], [-2.07, 3.88, 18.3], [-4.49, 2.81, 19.41], [-0.35, 0.06, 19.41], [-3.64, 1.01, 20.21], [-1.19, 3.77, 20.22], [-2.7, 4.99, 20.61], [-2.14, 2.24, 20.61], [-0.49, 4.13, 21.95], [-4.35, 1.36, 21.94], [-2.25, 0.26, 23.73], [-2.58, 3.01, 23.65], [-1.09, 4.23, 23.74], [-3.75, 1.47, 23.73], [-0.19, 2.71, 24.53], [-4.66, 5.44, 24.51], [-9.54, 5.14, 6.95], [-4.99, 2.39, 6.95], [-8.6, 3.65, 7.76], [-5.92, 0.89, 7.76], [-7.41, 2.12, 7.76], [-7.12, 4.88, 7.76], [-5.33, 0.99, 9.55], [-9.18, 3.74, 9.55], [-6.98, 2.86, 10.89], [-7.54, 0.11, 10.89], [-6.03, 1.34, 11.28], [-8.48, 4.09, 11.28], [-5.19, 5.05, 12.1], [-9.33, 2.29, 12.1], [-6.91, 1.22, 13.2], [-7.6, 3.98, 13.2], [-6.07, 4.94, 14.02], [-8.44, 2.19, 14.02], [-5.11, 3.41, 14.4], [-9.4, 0.66, 14.4], [-7.72, 2.55, 15.75], [-6.8, 5.3, 15.75], [-9.4, 4.44, 17.1], [-5.11, 1.68, 17.1], [-8.44, 2.91, 17.48], [-6.07, 0.15, 17.48], [-7.6, 1.12, 18.3], [-6.91, 3.88, 18.3], [-9.33, 2.81, 19.41], [-5.19, 0.05, 19.4], [-8.48, 1.01, 20.22], [-6.03, 3.77, 20.22], [-7.54, 4.99, 20.61], [-6.98, 2.24, 20.61], [-5.34, 4.11, 21.95], [-9.18, 1.38, 21.96], [-7.09, 0.25, 23.67], [-7.42, 3.01, 23.75], [-5.92, 4.23, 23.74], [-8.59, 1.47, 23.75], [-5.01, 2.68, 24.51], [-9.5, 5.46, 24.53], [-4.14, 5.02, 50.85], [-2.53, 0.42, 49.15], [-4.14, 5.02, 47.45], [-2.53, 0.43, 44.12], [-4.14, 5.03, 42.42], [-2.53, 0.43, 40.72], [-4.14, 5.03, 37.46], [-2.53, 0.43, 35.76], [-4.14, 5.03, 34.06], [-2.53, 4.13, 30.65], [-4.14, 3.23, 28.93], [-2.51, 4.14, 27.23], [-7.36, 5.02, 50.85], [-5.75, 0.42, 49.15], [-7.37, 5.02, 47.45], [-5.75, 0.43, 44.12], [-7.37, 5.03, 42.42], [-5.75, 0.43, 40.72], [-7.37, 5.03, 37.46], [-5.75, 0.43, 35.76], [-7.37, 5.03, 34.06], [-5.75, 4.14, 30.64], [-7.37, 3.22, 28.95], [-5.77, 4.14, 27.25], [-5.75, 2.27, 50.85], [-4.14, 3.18, 49.15], [-5.75, 2.27, 47.45], [-4.14, 3.19, 44.12], [-5.76, 2.27, 42.42], [-4.14, 3.19, 40.72], [-5.75, 2.27, 37.46], [-4.14, 3.19, 35.76], [-5.75, 2.27, 34.06], [-4.15, 1.39, 30.64], [-5.76, 0.47, 28.93], [-4.12, 1.38, 27.25], [-0.91, 5.02, 50.85], [-8.98, 0.42, 49.15], [-0.92, 5.02, 47.45], [-8.98, 0.43, 44.12], [-0.92, 5.03, 42.42], [-8.98, 0.43, 40.72], [-0.92, 5.03, 37.46], [-8.98, 0.43, 35.76], [-0.92, 5.03, 34.06], [-8.98, 4.14, 30.66], [-0.92, 3.22, 28.96], [-8.98, 4.14, 27.26], [-8.98, 2.27, 50.85], [-7.37, 3.18, 49.15], [-8.98, 2.27, 47.45], [-7.37, 3.19, 44.12], [-8.98, 2.27, 42.42], [-7.37, 3.19, 40.72], [-8.98, 2.27, 37.46], [-7.37, 3.19, 35.76], [-8.98, 2.27, 34.06], [-7.36, 1.38, 30.65], [-8.98, 0.47, 28.95], [-7.38, 1.39, 27.23], [-2.53, 2.27, 50.85], [-0.92, 3.18, 49.15], [-2.53, 2.27, 47.45], [-0.92, 3.19, 44.12], [-2.53, 2.27, 42.42], [-0.92, 3.19, 40.72], [-2.53, 2.27, 37.46], [-0.92, 3.19, 35.76], [-2.53, 2.27, 34.06], [-0.92, 1.38, 30.66], [-2.52, 0.46, 28.96], [-0.92, 1.38, 27.26]], "largest_force_eV_per_A": 0.075}, "notes_on_the_results": {"warnings": ["The joined cell has rearranged, moving an atom of Se in WSe₂ by 1.8 Å, and another search could end elsewhere.", "Alone, the slab of WSe₂ has rearranged, moving an atom of Se by 1.8 Å, much as in the joined cell. Its bare levels are that slab's, and the work is measured against it."]}, "run_times": ["structure search with the learned potential PET-MAD and D3 (156 atoms): 269 s on 16 vCPUs (Intel Xeon).", "r²SCAN+rVV10 potentials and edges of a bulk crystal in our DFT code, 2 runs (6 to 14 atoms): 6 to 9 s each on 16 vCPUs (AMD EPYC, Intel Xeon).", "HSE06 band edges of a bulk crystal in our DFT code, 2 runs (6 to 14 atoms): 10 to 15 s each on 16 vCPUs (AMD EPYC).", "r²SCAN+rVV10 relaxation of a slab in our DFT code, 3 runs (72 to 156 atoms): 81 to 911 s each on 16 vCPUs (AMD EPYC, Intel Xeon).", "r²SCAN+rVV10 single point of a slab in our DFT code, 3 runs (72 to 156 atoms): 26 to 116 s each on 16 vCPUs (AMD EPYC)."]}